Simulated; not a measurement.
{"material": "F-43m GaP(110) on Fm-3m RbCl(110)", "family": "junctions of semiconductors and insulators", "design": {"substrate": "RbCl", "film": "GaP", "fit": 1}, "method": "One abrupt interface between two stoichiometric slabs in vacuum, at 0 K, with the film strained to the substrate. Indices are on the axes of each space group's standard setting. Each crystal was relaxed beforehand in r²SCAN+rVV10 in VASP. The learned potential PET-MAD ranked its faces and endings, and with D3 chose the arrangement, and but for magnetic metals and some other magnets set the film's thinning and inner displacements and each slab's far face, which DFT holds as they are. r²SCAN+rVV10 in our DFT code (PAW, 480 eV, dipole correction) relaxed up to 6 Å on each side of the interface, and the same atoms of each slab alone, for up to three pairs of endings. The values are those of the pair with the highest work of separation less the cost of its two cuts, which is the potential's less what the bare slabs gain in DFT. Band edges are those of the unstrained bulk crystals in HSE06, plus any spin–orbit shift from r²SCAN in VASP, lined up by the atoms' potentials in each slab's middle, and followed to the interface along any field there.", "check_against_measurements": {"summary": "The valence offsets were compared with published measurements on 103 pairs, whatever face was measured, and the conduction offsets on 40, many of them derived from measured gaps. They were 0.91 and 0.93 eV off (root mean square). Half of the valence offsets were within 0.38 eV, but 19 missed by over 1 eV, and the worst by 3.9 eV. Sorted afterwards, those with a face that is said to be made neutral by a partly filled plane, or with a warning of a field, did no better than predicting no change, and those with a gap of over 6 eV were about 1.2 eV off. The work and the dipole are unchecked. About a fifth of the library was added after this comparison: most of its magnets, ordered alloys and semimetals, every crystal of over 24 atoms, and those with Pr, Nd or a noble gas.", "properties": {"valence offset": {"bar": "missed, with a mean error in a change of 0.92 eV, against a bar of 0.35 and 1.76 for predicting no change", "least_change_taken_as_resolved": "0.95 eV"}, "conduction offset": {"bar": "missed, with a mean error in a change of 0.70 eV, against a bar of 0.35 and 1.42 for predicting no change", "least_change_taken_as_resolved": "0.95 eV"}}}, "known_limit": "Our DFT code often warns that a k-mesh, which is shifted off Γ, lacks the crystal's symmetry. For 107 bulk crystals with that warning, the HSE06 gaps were within 0.1 eV of VASP's. Its effect on the slabs is untested.", "warnings": ["Nothing tests how far the two crystals would react in time, or whether this interface could be grown. Other faces, endings or oxygen contents can give very different values."], "caution": "Some of these results are doubtful; see the notes after them.", "substrate": {"formula": "RbCl", "space_group": "Fm-3m", "lattice_lengths_A": [6.553, 6.553, 6.553], "face": "(110)", "cells_in_the_ending": 1, "outer_planes_before_relaxing": "RbCl, RbCl at 2.3 Å", "on_the_relaxed_bare_face": "each element's outermost atom lies at a depth of 0.0 Å for Cl and 0.0 Å for Rb", "hse06_gap_eV": 6.29, "r2scan_rvv10_gap_without_spin_orbit_coupling_eV": 5.52, "spin_orbit_coupling_included": true, "bare_ionisation_energy_eV": 7.0, "bare_electron_affinity_eV": 0.71}, "film": {"formula": "GaP", "space_group": "F-43m", "lattice_lengths_A": [5.434, 5.434, 5.434], "face": "(110)", "cells_in_the_ending": 1, "outer_planes_before_relaxing": "GaP, GaP at 1.9 Å", "on_the_relaxed_bare_face": "each element's outermost atom lies at a depth of 0.0 Å for P and 0.6 Å for Ga", "note": "The lattice lengths are the unstrained crystal's, and the bare levels the strained film's.", "hse06_gap_eV": 2.21, "r2scan_rvv10_gap_without_spin_orbit_coupling_eV": 1.79, "spin_orbit_coupling_included": true, "bare_ionisation_energy_eV": 5.69, "bare_electron_affinity_eV": 3.48}, "fit": "3 cells of GaP(110) on 2 of RbCl(110), with [1-1-2] along [001], in 60.7 Å² and 92 atoms; the film is strained by −1.5% and −1.5% in the plane and +1.0% along its normal", "values": {"valence_offset_eV": 3.99, "conduction_offset_eV": -0.09, "work_of_separation_J_per_m2": 0.33, "shortest_distance_across_A": 2.44, "interface_dipole_eV": 2.68, "alignment": "between types I and II, as the two conduction edges are nearly level"}, "standard_errors": {}, "definitions": {"valence_offset_eV": "The film's valence edge less the substrate's.", "conduction_offset_eV": "The film's conduction edge less the substrate's.", "work_of_separation_J_per_m2": "The energy to part the interface into two relaxed slabs, with the film still strained.", "shortest_distance_across_A": "The shortest distance between an atom of the substrate and one of the film.", "interface_dipole_eV": "How far joining raises the film's levels against the substrate's, from where a common vacuum level puts them."}, "search": ["the learned potential PET-MAD, with D3's dispersion, relaxed 32 placings, and has a work of separation of 0.34 J/m² for this one", "RbCl ends, before relaxing and in one cell of its face, in RbCl, RbCl at 2.3 Å", "GaP ends, before relaxing and in one cell of its face, in GaP, GaP at 1.9 Å"], "other_endings": [], "bonding": "shortest distance across 2.44 Å (Ga–Cl, the film's atom first); contacts within 1.17 times their covalent radii and 0.7 Å of both atoms' shortest: Ga–Cl 3.3 per nm² at 2.44–2.48 Å, P–Rb 6.6 per nm² at 3.13–3.69 Å, Ga–Rb 1.6 per nm² at 3.45 Å", "structure": {"cell_A": [[0.0, 6.553, 0.0], [-9.268, 0.0, 0.0], [0.0, 0.0, 50.4]], "symbols": "Rb Cl Rb Cl Rb Cl Rb Cl Rb Cl Rb Cl Rb Cl Rb Cl Rb Cl Rb Cl Rb Cl Rb Cl Rb Cl Rb Cl Rb Cl Rb Cl Ga P Ga P Ga P Ga P Ga P Ga P Ga P Ga P Ga P Ga P Ga P Ga P Ga P Ga P Ga P Ga P Ga P Ga P Ga P Ga P Ga P Ga P Ga P Ga P Ga P Ga P Ga P Ga P Ga P Ga P", "substrate_atoms": 32, "positions_from_the_learned_potential_A": [[-2.32, 3.28, 7.01], [-2.31, 6.55, 7.0], [-4.63, 0.0, 9.22], [-4.64, 3.28, 9.19], [-2.32, 3.28, 11.57], [-2.32, 0.0, 11.57], [-4.63, 0.0, 13.88], [-4.63, 3.28, 13.88], [-2.32, 3.28, 16.2], [-2.32, 0.0, 16.2], [-4.63, 0.0, 18.52], [-4.63, 3.28, 18.52], [-2.32, 3.34, 20.72], [-2.44, 0.15, 20.76], [-4.6, 0.34, 23.5], [-2.49, 4.27, 23.71], [-6.96, 3.28, 7.01], [-6.94, 6.55, 7.0], [-9.26, 0.0, 9.22], [-0.0, 3.28, 9.19], [-6.95, 3.28, 11.57], [-6.95, 0.0, 11.57], [0.0, 0.0, 13.88], [0.0, 3.28, 13.88], [-6.95, 3.28, 16.2], [-6.95, 0.0, 16.2], [0.0, 0.0, 18.52], [0.0, 3.28, 18.52], [-6.91, 3.09, 20.92], [-6.82, 6.36, 20.88], [-0.13, 6.03, 22.79], [-8.27, 2.25, 23.77], [-2.91, 6.46, 42.78], [-2.02, 4.43, 43.4], [-2.68, 3.49, 41.32], [-1.92, 1.29, 41.21], [-2.7, 0.2, 39.28], [-1.94, 4.55, 39.32], [-2.69, 3.49, 37.36], [-1.92, 1.29, 37.36], [-2.69, 0.22, 35.42], [-1.92, 4.57, 35.42], [-2.69, 3.49, 33.48], [-1.92, 1.29, 33.48], [-2.69, 0.22, 31.54], [-1.92, 4.57, 31.54], [-2.68, 3.49, 29.6], [-1.93, 1.28, 29.6], [-2.63, 0.22, 27.59], [-1.94, 4.56, 27.64], [-2.83, 3.3, 25.88], [-1.98, 1.17, 25.56], [-5.99, 2.09, 42.78], [-5.11, 0.06, 43.4], [-5.77, 5.68, 41.32], [-5.01, 3.47, 41.21], [-5.78, 2.38, 39.28], [-5.03, 0.18, 39.32], [-5.77, 5.68, 37.36], [-5.01, 3.48, 37.36], [-5.77, 2.4, 35.42], [-5.01, 0.2, 35.42], [-5.77, 5.68, 33.48], [-5.01, 3.48, 33.48], [-5.77, 2.4, 31.54], [-5.01, 0.2, 31.54], [-5.78, 5.65, 29.64], [-5.02, 3.45, 29.6], [-5.8, 2.38, 27.64], [-4.97, 0.19, 27.71], [-5.99, 5.29, 26.25], [-5.13, 3.3, 25.58], [-9.08, 4.27, 42.78], [-8.2, 2.24, 43.4], [-8.86, 1.31, 41.32], [-8.1, 5.66, 41.21], [-8.87, 4.57, 39.28], [-8.12, 2.36, 39.32], [-8.86, 1.31, 37.36], [-8.1, 5.66, 37.36], [-8.86, 4.58, 35.42], [-8.1, 2.38, 35.42], [-8.86, 1.31, 33.48], [-8.1, 5.66, 33.48], [-8.86, 4.58, 31.54], [-8.1, 2.38, 31.54], [-8.88, 1.31, 29.61], [-8.11, 5.66, 29.61], [-8.88, 4.61, 27.64], [-8.12, 2.41, 27.7], [-8.95, 1.23, 25.88], [-8.14, 5.61, 25.64]], "relaxed_positions_A": [[-2.32, 3.28, 7.01], [-2.31, 6.55, 7.0], [-4.63, 0.0, 9.22], [-4.64, 3.28, 9.19], [-2.32, 3.28, 11.57], [-2.32, 0.0, 11.57], [-4.63, 0.0, 13.88], [-4.63, 3.28, 13.88], [-2.32, 3.28, 16.2], [-2.32, 0.0, 16.2], [-4.63, 0.0, 18.52], [-4.63, 3.28, 18.52], [-2.31, 3.32, 20.76], [-2.43, 0.12, 20.69], [-4.6, 0.35, 23.54], [-2.53, 4.29, 23.68], [-6.96, 3.28, 7.01], [-6.94, 6.55, 7.0], [-9.26, 0.0, 9.22], [-0.0, 3.28, 9.19], [-6.95, 3.28, 11.57], [-6.95, 0.0, 11.57], [0.0, 0.0, 13.88], [0.0, 3.28, 13.88], [-6.95, 3.28, 16.2], [-6.95, 0.0, 16.2], [0.0, 0.0, 18.52], [0.0, 3.28, 18.52], [-6.9, 3.12, 20.98], [-6.84, 6.38, 20.81], [-0.15, 6.05, 22.8], [-8.26, 2.26, 23.75], [-2.91, 6.46, 42.79], [-2.02, 4.43, 43.41], [-2.68, 3.49, 41.33], [-1.92, 1.29, 41.22], [-2.7, 0.2, 39.28], [-1.94, 4.55, 39.33], [-2.69, 3.49, 37.37], [-1.92, 1.29, 37.37], [-2.69, 0.22, 35.43], [-1.92, 4.57, 35.43], [-2.69, 3.49, 33.49], [-1.92, 1.29, 33.49], [-2.69, 0.22, 31.55], [-1.92, 4.57, 31.55], [-2.68, 3.49, 29.6], [-1.94, 1.28, 29.59], [-2.62, 0.24, 27.58], [-1.94, 4.57, 27.64], [-2.83, 3.3, 25.89], [-1.97, 1.18, 25.54], [-6.0, 2.09, 42.79], [-5.11, 0.06, 43.41], [-5.77, 5.68, 41.33], [-5.01, 3.47, 41.22], [-5.79, 2.38, 39.28], [-5.03, 0.18, 39.33], [-5.78, 5.68, 37.37], [-5.01, 3.48, 37.37], [-5.78, 2.4, 35.43], [-5.01, 0.2, 35.43], [-5.78, 5.68, 33.49], [-5.01, 3.48, 33.49], [-5.78, 2.4, 31.55], [-5.01, 0.2, 31.55], [-5.78, 5.65, 29.65], [-5.02, 3.45, 29.6], [-5.8, 2.38, 27.64], [-4.97, 0.2, 27.71], [-5.99, 5.3, 26.27], [-5.13, 3.3, 25.58], [-9.09, 4.27, 42.79], [-8.2, 2.24, 43.41], [-8.86, 1.31, 41.33], [-8.1, 5.66, 41.22], [-8.88, 4.57, 39.28], [-8.12, 2.36, 39.33], [-8.87, 1.31, 37.37], [-8.1, 5.66, 37.37], [-8.87, 4.58, 35.43], [-8.1, 2.38, 35.43], [-8.87, 1.31, 33.49], [-8.1, 5.66, 33.49], [-8.87, 4.58, 31.55], [-8.1, 2.38, 31.55], [-8.88, 1.31, 29.62], [-8.11, 5.66, 29.61], [-8.88, 4.61, 27.64], [-8.12, 2.41, 27.7], [-8.94, 1.22, 25.89], [-8.14, 5.6, 25.63]], "largest_force_eV_per_A": 0.071}, "notes_on_the_results": {"warnings": ["The joined cell has rearranged, moving an atom of Cl in RbCl by 2.4 Å, and another search could end elsewhere."]}, "run_times": ["structure search with the learned potential PET-MAD and D3 (92 atoms): 211 s on 16 vCPUs (AMD EPYC).", "r²SCAN+rVV10 potentials and edges of a bulk crystal in our DFT code, 2 runs (2 atoms): 3 to 4 s each on 16 vCPUs (AMD EPYC).", "HSE06 band edges of a bulk crystal in our DFT code, 2 runs (2 atoms): 5 to 8 s each on 16 vCPUs (AMD EPYC, Intel Xeon).", "r²SCAN+rVV10 relaxation of a slab in our DFT code, 3 runs (32 to 92 atoms): 25 to 269 s each on 16 vCPUs (Intel Xeon).", "r²SCAN+rVV10 single point of a slab in our DFT code, 3 runs (32 to 92 atoms): 20 to 64 s each on 16 vCPUs (Intel Xeon)."]}